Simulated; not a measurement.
{"series": "On bare amorphous Al₂O₃, a reagent converts the oxide: one Al atom leaves with Cl ligands, and the rest of the reagent stays", "what_changes": "the reagent", "about": "These values are gathered from the members' own records, and the series may have further members that aren't given here. A pair of members is compared in the methods that have both. The methods disagree on it if two put it in opposite orders, each by more than any stated margin, and it's otherwise too close to tell if one is within that margin. Signs are counted likewise. A percentage is null where the mean size is within the margin. Agreement between methods doesn't show that they're right.", "quantities": [{"quantity": "the energy of the conversion, in eV", "methods_and_checks": ["A model of a step in thermal atomic layer etching. Materials and reagents are varied systematically, so this pair needn't be a known or workable etch. Each value is the energy of its equation's right side less the left, so a large positive one is a very unfavourable step. What isn't in square brackets is a gas. Each gas is the one written molecule, though some would condense or form dimers, as those of Al and Ga do strongly. A conversion counts from the free reagent and the bare surface, so it includes the binding of all that stays. The merely adsorbed reagent may lie far lower, so a negative value doesn't show that the oxide is etched. Plane-wave PAW DFT, with no zero-point terms. Learned potentials proposed the structures, r²SCAN+rVV10 converged them, and any other method is a single point on those. RPBE has no dispersion term, so can put a state that dispersion binds, as it does a large adsorbed molecule, far too high. This sort of step hasn't been checked against measurements on surfaces. With two or more ligands on the atom, one search alone can miss a far lower form. "], "members": [{"member": "BCl₃", "note": "[surface] + BCl₃ → [converted surface] + AlCl₃. Its own record lists a doubt.", "r²SCAN+rVV10": -1.39, "HSE06-D3(BJ)": -1.34, "rev-vdW-DF2": -1.37, "RPBE": -1.54, "ωB97M-V": -1.46}, {"member": "HfCl₄", "note": "[surface] + HfCl₄ → [converted surface, 1 Cl] + AlCl₃. Its own record lists a doubt.", "r²SCAN+rVV10": -0.07, "HSE06-D3(BJ)": -0.18, "rev-vdW-DF2": -0.05, "RPBE": -0.07, "ωB97M-V": -0.1}, {"member": "NbCl₅", "note": "[surface] + NbCl₅ → [converted surface, 2 Cl] + AlCl₃. Its own record lists a doubt.", "r²SCAN+rVV10": -1.72, "HSE06-D3(BJ)": -1.96, "rev-vdW-DF2": -1.59, "RPBE": -1.57, "ωB97M-V": -2.01}, {"member": "SiCl₄", "note": "[surface] + SiCl₄ → [converted surface, 1 Cl] + AlCl₃. Its own record lists a doubt.", "r²SCAN+rVV10": -1.37, "HSE06-D3(BJ)": -1.4, "rev-vdW-DF2": -1.26, "RPBE": -1.22, "ωB97M-V": -1.41}, {"member": "TaCl₅", "note": "[surface] + TaCl₅ → [converted surface, 2 Cl] + AlCl₃. Its own record lists a doubt.", "r²SCAN+rVV10": -1.68, "HSE06-D3(BJ)": -1.85, "rev-vdW-DF2": -1.54, "RPBE": -1.47, "ωB97M-V": -1.85}, {"member": "TiCl₄", "note": "[surface] + TiCl₄ → [converted surface, 1 Cl] + AlCl₃. Its own record lists a doubt.", "r²SCAN+rVV10": -0.56, "HSE06-D3(BJ)": -0.69, "rev-vdW-DF2": -0.55, "RPBE": -0.5, "ωB97M-V": -0.77}, {"member": "WCl₆", "note": "[surface] + WCl₆ → [converted surface, 3 Cl] + AlCl₃. Its own record lists a doubt.", "r²SCAN+rVV10": -2.63, "HSE06-D3(BJ)": -2.93, "rev-vdW-DF2": -2.35, "RPBE": -2.26, "ωB97M-V": -3.06}, {"member": "ZrCl₄", "note": "[surface] + ZrCl₄ → [converted surface, 1 Cl] + AlCl₃. Its own record lists a doubt.", "r²SCAN+rVV10": -0.05, "HSE06-D3(BJ)": -0.23, "rev-vdW-DF2": -0.05, "RPBE": -0.1, "ωB97M-V": -0.16}], "agreement": {"margin": 0.03, "all methods but RPBE": {"on_each_member's_sign": {"agree": 8, "disagree": 0}, "on_each_pair's_order": {"agree": 26, "disagree": 1, "too_close_to_tell": 1}}, "all methods": {"on_each_member's_sign": {"agree": 8, "disagree": 0}, "on_each_pair's_order": {"agree": 24, "disagree": 2, "too_close_to_tell": 2}}, "HSE06-D3(BJ) against r²SCAN+rVV10": {"on_each_member's_sign": {"agree": 8, "disagree": 0}, "on_each_pair's_order": {"agree": 26, "disagree": 0, "too_close_to_tell": 2}, "mean_difference": -0.139, "mean_absolute_difference_as_percent_of_the_mean_size": 12.8, "mean_absolute_difference_in_changes_between_members_as_percent_of_their_mean_size": 12.6}, "rev-vdW-DF2 against r²SCAN+rVV10": {"on_each_member's_sign": {"agree": 8, "disagree": 0}, "on_each_pair's_order": {"agree": 26, "disagree": 0, "too_close_to_tell": 2}, "mean_difference": 0.0887, "mean_absolute_difference_as_percent_of_the_mean_size": 7.5, "mean_absolute_difference_in_changes_between_members_as_percent_of_their_mean_size": 10.2}, "ωB97M-V against r²SCAN+rVV10": {"on_each_member's_sign": {"agree": 8, "disagree": 0}, "on_each_pair's_order": {"agree": 26, "disagree": 0, "too_close_to_tell": 2}, "mean_difference": -0.169, "mean_absolute_difference_as_percent_of_the_mean_size": 14.3, "mean_absolute_difference_in_changes_between_members_as_percent_of_their_mean_size": 15.3}, "RPBE against r²SCAN+rVV10": {"on_each_member's_sign": {"agree": 8, "disagree": 0}, "on_each_pair's_order": {"agree": 24, "disagree": 1, "too_close_to_tell": 3}, "mean_difference": 0.0925, "mean_absolute_difference_as_percent_of_the_mean_size": 12.0, "mean_absolute_difference_in_changes_between_members_as_percent_of_their_mean_size": 18.5}}}]}